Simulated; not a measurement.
{"formula": "CuNiMn4Se8", "space_group": "F-43m", "property": "orbital make-up of the electronic states", "method": {"name": "r²SCAN, with Löwdin's projections of the states", "program": "our DFT code", "known_error": "In our tests on 61 crystals, our DFT code and VASP agreed within 0.05 eV on a centre and 1 point on a share nine times in ten, but another choice of orbitals often changes a share by 10 to 60% of itself, and typically moves a centre by 0.1 eV, or by 0.3 for an early metal's d and 0.7 for a metal's p."}, "notes": ["Our DFT code projects the states on free atoms' orbitals, made orthogonal by Löwdin's method, and our own script averages over energy, so counts and shares are approximate.", "A shell's centre is the mean energy of the middle 80% of its filled states, over all its element's atoms, and its marks are the means around their 10% and 90% points. Its count includes its share of the bonds, so a formally empty shell has one too.", "Energies are from the Fermi level, and states are counted down to −12 eV, or −17 for Se 4p. A shell may have gaps between its marks, so its centre is a mean and needn't be a level. Weight in a distant band can pull a mark far out, and the centre too.", "Densities of states are of both spins, and are converged to about 5%, except beside narrow peaks and in dips. Those at the Fermi level are averaged over about 0.1 eV, so beside a steep edge they take in its tail.", "The rest of the states lies in shells that aren't named, such as most elements' outer s, or in no orbital, as between the atoms. Most metals' empty p shells aren't projected on, so their neighbours' counts and shares take in part of that weight.", "These states are calculated without spin–orbit coupling, which would split Se 4p.", "The remaining notes are on the crystal's structure and ground state.", "Without a U, r²SCAN can turn an insulating sulfide or selenide with moments into a metal, as r²SCAN did GaV₄S₈ in our tests, though most such metals had no gap in HSE06 either.", "r²SCAN can give a metal moments that are too large, or that the real one lacks, and can choose the wrong order."], "values": {"filled_shells": {"Cu 3d": {"electrons_per_atom": 9.6, "centre_eV": -2.61, "lower_mark_eV": -4.1, "upper_mark_eV": -1.4}, "Ni 3d": {"electrons_per_atom": 8.7, "centre_eV": -2.16, "lower_mark_eV": -4.1, "upper_mark_eV": -0.7}, "Mn 3d": {"electrons_per_atom": 5.3, "centre_eV": -3.57, "lower_mark_eV": -4.9, "upper_mark_eV": -1.7}, "Se 4p": {"electrons_per_atom": 4.7, "centre_eV": -3.49, "lower_mark_eV": -5.5, "upper_mark_eV": -1.1}}, "states_at_the_fermi_level_per_eV_per_atom": 0.48, "mean_states_per_eV_per_atom_in_ranges_from_the_fermi_level": {"−1.5 to 0 eV": 0.53, "−0.3 to 0 eV": 0.36, "0 to 0.3 eV": 0.47, "0 to 1.5 eV": 0.48}, "shares_at_the_fermi_level_percent": {"Se 4p": 53, "Ni 3d": 19, "Mn 3d": 18, "Cu 3d": 5, "the rest": 5}, "states_at_the_fermi_level_per_eV_per_atom_of_its_element": {"Cu 3d": 0.31, "Ni 3d": 1.26, "Mn 3d": 0.31, "Se 4p": 0.45}}, "structure": {"cell": {"a": 10.426}, "sites": [["Cu", "4a", 0, 0, 0], ["Ni", "4c", 0.25, 0.25, 0.25], ["Mn", "16e", 0.6252, 0.6252, 0.6252], ["Se", "16e", 0.3796, 0.3796, 0.3796], ["Se", "16e", 0.8689, 0.8689, 0.8689]], "relaxed_in": "r²SCAN", "starting_structure": "a guess, made by putting other elements into another crystal's structure, and relaxing or resizing it with learned potentials"}, "ground_state": {"method": "r²SCAN", "program": "our DFT code", "energy_above_hull_meV_per_atom": 10, "magnetic_order": "ferrimagnetic"}, "notes_on_the_results": {"notes": ["Within 1.5 eV of the Fermi level the density of states, per eV and atom and averaged over about 0.1 eV, is highest (1.02) at the lower end of that range. Within 1.5 eV of the Fermi level it is lowest (0.31) at +0.50 eV."]}, "run_times": {"this_property": ["Our DFT code, r²SCAN single point with density of states (14 atoms, 6×6×6 k-mesh, 11×11×11 k-mesh for the density of states, spin-polarised): 73 s on 16 vCPUs (AMD EPYC)."]}}